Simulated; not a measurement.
{"formula": "Ra2LuAsO6", "space_group": "Fm-3m", "property": "effective masses", "method": {"name": "r²SCAN without spin–orbit coupling or phonons, as the bare bands' conductivity masses, averaged over each edge's carriers at 300 K", "program": "The DFT code and BoltzTraP2 26.3.1"}, "notes": ["The distance to the next band is the least at one k-point, among the states within 0.1 eV of the edge.", "Spin–orbit coupling on its heavy atoms can change the masses markedly.", "r²SCAN puts lutetium's filled 4f level too high, so it may form the valence top here or mix into it, where a real crystal's doesn't.", "The remaining notes are on the crystal's structure and ground state.", "Nearly all the compounds of Ra from which the hull is built are copies of like elements' compounds, so a missing competing phase is likelier than usual.", "The gap in r²SCAN is typically 20 to 30% too narrow, by our tests."], "caution": "Some of these results are doubtful; see the notes after them.", "structure": {"cell": {"a": 8.244}, "sites": [["Ra", "8c", 0.25, 0.25, 0.25], ["Lu", "4a", 0, 0, 0], ["As", "4b", 0.5, 0.5, 0.5], ["O", "24e", 0.2713, 0, 0]], "relaxed_in": "r²SCAN", "starting_structure": "a guess, made by putting other elements into a known structure and scaling its cell"}, "values": {"electron_mass_mₑ": 0.36, "electron_density_of_states_mass_mₑ": 0.35, "effective_density_of_conduction_states_at_300_K_per_cm3": 5.2e+18, "conduction_bottom_at": "Γ", "distance_to_the_next_conduction_band_eV": 2.49, "hole_mass_mₑ": 3.2, "hole_density_of_states_mass_mₑ": 14, "effective_density_of_valence_states_at_300_K_per_cm3": 1.3e+21, "valence_top_at": "Γ", "distance_to_the_next_valence_band_eV": 0.0}, "ground_state": {"method": "r²SCAN", "program": "dft", "energy_above_hull_meV_per_atom": 110, "magnetic_order": "none"}, "notes_on_the_results": {"notes": ["Three bands meet at the valence top, to within 5 meV."], "on_the_method": {"known_error": "We have no test on bands as narrow as its holes', whose masses depend strongly on the functional, and whose real carriers often hop as small polarons, while in our tests the electrons' masses of 12 semiconductors were 8% off HSE06's."}}, "run_times": {"this_property": ["r²SCAN single point with band energies, 4 runs (10 atoms, 4×4×4 k-mesh): from 6 s (bands at 1 k-point) to 29 s (bands at 103 k-points) on 4 vCPUs (Intel Xeon), summing to 72 s.", "r²SCAN single point with band energies, 3 runs (10 atoms, 4×4×4 k-mesh): from 8 s (bands at 320 k-points) to 18 s (bands at 249 k-points) on 16 vCPUs, summing to 42 s.", "BoltzTraP2, band interpolation and Boltzmann transport (10 atoms, 7 bands, 456 irreducible k-points): 25 s on 4 vCPUs (AMD EPYC).", "Together these used 18 vCPU-minutes."]}}